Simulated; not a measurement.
{"material": "C2/c Lu₂SiO₅(10-1) on F-43m ZnTe(110)", "family": "junctions of semiconductors and insulators", "design": {"substrate": "ZnTe", "film": "Lu2SiO5", "fit": 1}, "method": "One abrupt interface between two stoichiometric slabs in vacuum, at 0 K, with the film strained to the substrate. Indices are on the axes of each space group's standard setting. Each crystal was relaxed beforehand in r²SCAN+rVV10 in VASP. The learned potential PET-MAD ranked its faces and endings, and with D3 chose the arrangement, and but for magnetic metals and some other magnets set the film's thinning and inner displacements and each slab's far face, which DFT holds as they are. r²SCAN+rVV10 in our DFT code (PAW, 480 eV, dipole correction) relaxed up to 6 Å on each side of the interface, and the same atoms of each slab alone, for up to three pairs of endings. The values are those of the pair with the highest work of separation less the cost of its two cuts, which is the potential's less what the bare slabs gain in DFT. Band edges are those of the unstrained bulk crystals in HSE06, plus any spin–orbit shift from r²SCAN in VASP, lined up by the atoms' potentials in each slab's middle, and followed to the interface along any field there.", "check_against_measurements": {"summary": "The valence offsets were compared with published measurements on 103 pairs, whatever face was measured, and the conduction offsets on 40, many of them derived from measured gaps. They were 0.91 and 0.93 eV off (root mean square). Half of the valence offsets were within 0.38 eV, but 19 missed by over 1 eV, and the worst by 3.9 eV. Sorted afterwards, those with a face that is said to be made neutral by a partly filled plane, or with a warning of a field, did no better than predicting no change, and those with a gap of over 6 eV were about 1.2 eV off. The work and the dipole are unchecked. About a fifth of the library was added after this comparison: most of its magnets, ordered alloys and semimetals, every crystal of over 24 atoms, and those with Pr, Nd or a noble gas.", "properties": {"valence offset": {"bar": "missed, with a mean error in a change of 0.92 eV, against a bar of 0.35 and 1.76 for predicting no change", "least_change_taken_as_resolved": "0.95 eV"}, "conduction offset": {"bar": "missed, with a mean error in a change of 0.70 eV, against a bar of 0.35 and 1.42 for predicting no change", "least_change_taken_as_resolved": "0.95 eV"}}}, "known_limit": "Where our DFT code holds a lanthanide's 4f shell in the core, it uses pslibrary's PAW files with an added f projector. That projector was set by agreement with VASP, so a repeat in VASP isn't wholly independent. Our DFT code often warns that a k-mesh, which is shifted off Γ, lacks the crystal's symmetry. For 107 bulk crystals with that warning, the HSE06 gaps were within 0.1 eV of VASP's. Its effect on the slabs is untested.", "warnings": ["The 4f electrons of Lu are held in the core, as for a trivalent atom, by pslibrary's PAW files with an added f projector that was set by agreement with VASP.", "Only those faces of Lu₂SiO₅ that have small cells were tried, so it may have one of lower energy.", "Nothing tests how far the two crystals would react in time, or whether this interface could be grown. Other faces, endings or oxygen contents can give very different values."], "substrate": {"formula": "ZnTe", "space_group": "F-43m", "lattice_lengths_A": [6.085, 6.085, 6.085], "face": "(110)", "cells_in_the_ending": 1, "outer_planes_before_relaxing": "ZnTe, ZnTe at 2.2 Å", "on_the_relaxed_bare_face": "each element's outermost atom lies at a depth of 0.0 Å for Te and 0.7 Å for Zn", "hse06_gap_eV": 2.03, "r2scan_rvv10_gap_without_spin_orbit_coupling_eV": 1.83, "spin_orbit_coupling_included": true, "bare_ionisation_energy_eV": 5.37, "bare_electron_affinity_eV": 3.34}, "film": {"formula": "Lu2SiO5", "space_group": "C2/c", "lattice_lengths_A": [14.141, 6.564, 10.09], "face": "(10-1)", "cells_in_the_ending": 1, "outer_planes_before_relaxing": "O₄, Lu₂ at 0.4 Å, Si₂O₂ at 1.0 Å, Lu₂O₂ at 1.7 Å", "on_the_relaxed_bare_face": "each element's outermost atom lies at a depth of 0.0 Å for O, 0.7 Å for Lu and 0.8 Å for Si", "note": "The lattice lengths are the unstrained crystal's, and the bare levels the strained film's.", "hse06_gap_eV": 6.52, "r2scan_rvv10_gap_without_spin_orbit_coupling_eV": 5.37, "spin_orbit_coupling_included": true, "bare_ionisation_energy_eV": 8.44, "bare_electron_affinity_eV": 1.92}, "fit": "2 cells of Lu₂SiO₅(10-1) on 6 of ZnTe(110), with [101] along [001], in 157.1 Å² and 364 atoms; the film is strained by −0.7% and −1.7% in the plane and +0.6% along its normal", "values": {"valence_offset_eV": -2.94, "conduction_offset_eV": 1.55, "work_of_separation_J_per_m2": 0.35, "shortest_distance_across_A": 2.03, "interface_dipole_eV": 0.13, "alignment": "straddling (type I), with the lower conduction edge in ZnTe and the higher valence edge in ZnTe"}, "standard_errors": {}, "definitions": {"valence_offset_eV": "The film's valence edge less the substrate's.", "conduction_offset_eV": "The film's conduction edge less the substrate's.", "work_of_separation_J_per_m2": "The energy to part the interface into two relaxed slabs, with the film still strained.", "shortest_distance_across_A": "The shortest distance between an atom of the substrate and one of the film.", "interface_dipole_eV": "How far joining raises the film's levels against the substrate's, from where a common vacuum level puts them."}, "search": ["the learned potential PET-MAD, with D3's dispersion, relaxed 32 placings, and has a work of separation of 0.34 J/m² for this one", "ZnTe ends, before relaxing and in one cell of its face, in ZnTe, ZnTe at 2.2 Å", "Lu₂SiO₅ ends, before relaxing and in one cell of its face, in O₄, Lu₂ at 0.4 Å, Si₂O₂ at 1.0 Å, Lu₂O₂ at 1.7 Å"], "other_endings": [], "bonding": "shortest distance across 2.03 Å (O–Zn, the film's atom first); contacts within 1.17 times their covalent radii and 0.7 Å of both atoms' shortest: O–Zn 1.3 per nm² at 2.03 Å, Lu–Te 2.5 per nm² at 3.12–3.19 Å", "structure": {"cell_A": [[0.0, 12.171, 0.0], [-12.909, 0.0, 0.0], [0.0, 0.0, 53.76]], "symbols": "Zn Te Zn Te Zn Te Zn Te Zn Te Zn Te Zn Te Zn Te Zn Te Zn Te Zn Te Zn Te Zn Te Zn Te Zn Te Zn Te Zn Te Zn Te Zn Te Zn Te Zn Te Zn Te Zn Te Zn Te Zn Te Zn Te Zn Te Zn Te Zn Te Zn Te Zn Te Zn Te Zn Te Zn Te Zn Te Zn Te Zn Te Zn Te Zn Te Zn Te Zn Te Zn Te Zn Te Zn Te Zn Te Zn Te Zn Te Zn Te Zn Te Zn Te Zn Te Zn Te Zn Te Zn Te O O O O Lu Lu O O Si Si Lu Lu O O O O O O O O Lu Lu Si Si O O Lu Lu O O O O O O O O Lu Lu O O Si Si Lu Lu O O O O O O O O Lu Lu Si Si O O Lu Lu O O O O O O O O Lu Lu O O Si Si Lu Lu O O O O O O O O Lu Lu Si Si O O Lu Lu O O O O O O O O Lu Lu O O Si Si Lu Lu O O O O O O O O Lu Lu Si Si O O Lu Lu O O O O O O O O Lu Lu O O Si Si Lu Lu O O O O O O O O Lu Lu Si Si O O Lu Lu O O O O O O O O Lu Lu O O Si Si Lu Lu O O O O O O O O Lu Lu Si Si O O Lu Lu O O O O O O O O Lu Lu O O Si Si Lu Lu O O O O O O O O Lu Lu Si Si O O Lu Lu O O O O O O O O Lu Lu O O Si Si Lu Lu O O O O O O O O Lu Lu Si Si O O Lu Lu O O O O", "substrate_atoms": 108, "positions_from_the_learned_potential_A": [[-8.61, 11.7, 7.96], [-6.46, 4.4, 7.24], [-6.46, 3.06, 9.5], [-8.61, 1.53, 9.6], [-8.61, 6.07, 11.75], [-6.45, 4.55, 11.7], [-6.45, 3.04, 13.87], [-8.61, 1.52, 13.87], [-8.61, 0.0, 16.02], [-6.45, 4.56, 16.02], [-6.45, 3.04, 18.17], [-8.61, 1.52, 18.17], [-8.61, 12.15, 20.3], [-6.44, 4.54, 20.34], [-6.34, 2.98, 22.49], [-8.59, 1.6, 22.39], [-8.63, 11.86, 24.08], [-6.42, 4.52, 24.63], [-8.61, 5.62, 7.96], [-6.46, 10.49, 7.24], [-6.46, 9.14, 9.5], [-8.61, 7.61, 9.6], [-8.61, 12.16, 11.75], [-6.45, 10.63, 11.7], [-6.45, 9.13, 13.87], [-8.61, 7.61, 13.87], [-8.61, 6.09, 16.02], [-6.45, 10.65, 16.02], [-6.45, 9.13, 18.17], [-8.61, 7.61, 18.17], [-8.59, 6.07, 20.3], [-6.44, 10.67, 20.3], [-6.42, 9.14, 22.45], [-8.61, 7.69, 22.39], [-8.58, 5.77, 24.08], [-6.47, 10.62, 24.59], [-4.31, 11.7, 7.96], [-2.15, 4.4, 7.24], [-2.15, 3.06, 9.5], [-4.31, 1.53, 9.6], [-4.3, 6.07, 11.75], [-2.15, 4.55, 11.7], [-2.15, 3.04, 13.87], [-4.3, 1.52, 13.87], [-4.3, 0.0, 16.02], [-2.15, 4.56, 16.02], [-2.15, 3.04, 18.17], [-4.3, 1.52, 18.17], [-4.28, 0.02, 20.37], [-2.16, 4.56, 20.31], [-2.2, 3.1, 22.5], [-4.24, 1.44, 22.6], [-4.19, 11.99, 24.75], [-2.2, 4.35, 24.76], [-4.31, 5.62, 7.96], [-2.15, 10.49, 7.24], [-2.15, 9.14, 9.5], [-4.31, 7.61, 9.6], [-4.3, 12.16, 11.75], [-2.15, 10.63, 11.7], [-2.15, 9.13, 13.87], [-4.3, 7.61, 13.87], [-4.3, 6.09, 16.02], [-2.15, 10.65, 16.02], [-2.15, 9.13, 18.17], [-4.3, 7.61, 18.17], [-4.3, 6.07, 20.29], [-2.14, 10.65, 20.31], [-2.1, 9.18, 22.5], [-4.27, 7.67, 22.39], [-4.22, 5.68, 24.01], [-2.09, 10.43, 24.76], [-0.01, 11.7, 7.96], [-10.76, 4.4, 7.24], [-10.76, 3.06, 9.5], [-0.0, 1.53, 9.6], [-12.91, 6.07, 11.75], [-10.76, 4.55, 11.7], [-10.76, 3.04, 13.87], [0.0, 1.52, 13.87], [0.0, 0.0, 16.02], [-10.76, 4.56, 16.02], [-10.76, 3.04, 18.17], [0.0, 1.52, 18.17], [-12.91, 12.16, 20.29], [-10.77, 4.58, 20.3], [-10.78, 3.06, 22.45], [-0.03, 1.58, 22.39], [-0.08, 11.77, 24.01], [-10.73, 4.52, 24.59], [-0.01, 5.62, 7.96], [-10.76, 10.49, 7.24], [-10.76, 9.14, 9.5], [-0.0, 7.61, 9.6], [-12.91, 12.16, 11.75], [-10.76, 10.63, 11.7], [-10.76, 9.13, 13.87], [0.0, 7.61, 13.87], [0.0, 6.09, 16.02], [-10.76, 10.65, 16.02], [-10.76, 9.13, 18.17], [0.0, 7.61, 18.17], [-0.02, 6.11, 20.37], [-10.77, 10.62, 20.34], [-10.86, 9.07, 22.49], [-0.05, 7.52, 22.6], [-0.1, 5.9, 24.75], [-10.78, 10.6, 24.63], [-2.12, 5.13, 46.4], [-2.16, 11.21, 46.4], [-0.91, 7.64, 46.51], [-3.37, 1.55, 46.52], [-2.17, 3.12, 45.77], [-2.12, 9.21, 45.77], [-4.15, 8.69, 45.58], [-6.59, 2.61, 45.58], [-1.26, 6.3, 45.69], [-3.02, 0.21, 45.7], [-6.3, 0.62, 44.86], [-4.44, 6.71, 44.86], [-2.26, 6.9, 44.5], [-2.03, 0.81, 44.5], [-4.35, 11.79, 44.92], [-6.39, 5.71, 44.91], [-6.66, 10.63, 44.21], [-4.08, 4.54, 44.21], [-1.79, 3.55, 43.6], [-2.49, 9.64, 43.6], [-4.65, 9.83, 43.82], [-6.08, 3.74, 43.82], [-3.14, 4.17, 42.93], [-1.14, 10.26, 42.93], [-6.24, 1.61, 43.0], [-4.5, 7.7, 43.0], [-2.19, 7.49, 42.43], [-2.1, 1.4, 42.43], [-3.77, 2.86, 42.23], [-0.52, 8.95, 42.23], [-2.88, 5.39, 41.95], [-1.41, 11.48, 41.95], [-4.7, 10.19, 41.52], [-6.03, 4.1, 41.52], [-3.72, 0.5, 41.17], [-7.02, 6.58, 41.17], [-5.34, 8.07, 41.0], [-5.4, 1.98, 41.0], [-1.18, 1.67, 40.54], [-3.11, 7.76, 40.54], [-4.37, 11.36, 40.47], [-6.37, 5.27, 40.47], [-2.9, 5.67, 39.78], [-1.39, 11.76, 39.78], [-5.65, 12.0, 39.7], [-5.09, 5.92, 39.7], [-0.92, 4.79, 39.29], [-3.37, 10.87, 39.28], [-3.37, 3.61, 39.19], [-0.92, 9.69, 39.19], [-5.1, 8.56, 38.78], [-5.65, 2.48, 38.78], [-1.39, 2.72, 38.7], [-2.9, 8.81, 38.7], [-6.38, 9.21, 38.01], [-4.36, 3.12, 38.01], [-3.11, 6.72, 37.94], [-1.18, 0.63, 37.94], [-5.4, 0.32, 37.48], [-5.35, 6.41, 37.48], [-7.0, 7.88, 37.3], [-3.74, 1.8, 37.3], [-6.04, 10.4, 37.0], [-4.7, 4.32, 37.0], [-1.46, 3.02, 36.52], [-2.82, 9.11, 36.52], [-0.52, 5.54, 36.22], [-3.77, 11.63, 36.22], [-2.11, 0.93, 36.04], [-2.17, 7.02, 36.04], [-4.41, 6.71, 35.58], [-6.33, 0.62, 35.58], [-1.14, 4.22, 35.5], [-3.15, 10.31, 35.51], [-6.12, 10.71, 34.81], [-4.62, 4.62, 34.82], [-2.43, 4.86, 34.74], [-1.86, 10.95, 34.74], [-4.14, 9.82, 34.33], [-6.6, 3.73, 34.32], [-6.59, 8.64, 34.23], [-4.15, 2.55, 34.23], [-1.87, 1.42, 33.82], [-2.42, 7.51, 33.82], [-4.62, 7.75, 33.74], [-6.13, 1.67, 33.74], [-3.15, 2.07, 33.05], [-1.14, 8.15, 33.05], [-6.34, 11.75, 32.98], [-4.41, 5.67, 32.98], [-2.16, 5.34, 32.5], [-2.13, 11.42, 32.5], [-3.79, 0.76, 32.33], [-0.5, 6.85, 32.33], [-2.82, 3.23, 31.99], [-1.47, 9.32, 31.99], [-4.71, 8.06, 31.53], [-6.05, 2.0, 31.55], [-3.76, 10.58, 31.27], [-7.07, 4.49, 31.16], [-5.35, 5.95, 31.08], [-5.44, 12.06, 31.03], [-1.25, 11.77, 30.55], [-3.04, 5.68, 30.56], [-4.36, 9.27, 30.54], [-6.41, 3.15, 30.5], [-2.94, 3.55, 29.71], [-1.35, 9.64, 29.71], [-5.67, 9.95, 29.82], [-5.1, 3.82, 29.8], [-0.94, 2.71, 29.37], [-3.34, 8.79, 29.37], [-3.3, 1.54, 28.69], [-0.98, 7.63, 28.69], [-5.1, 6.46, 28.94], [-5.66, 0.38, 28.83], [-1.34, 0.59, 28.73], [-2.94, 6.67, 28.74], [-6.31, 7.23, 28.13], [-4.63, 1.16, 27.8], [-3.29, 4.73, 27.95], [-0.99, 10.81, 27.94], [-5.6, 10.43, 27.6], [-5.4, 4.43, 27.65], [-7.11, 5.98, 27.47], [-4.3, 12.11, 26.75], [-5.64, 8.36, 27.24], [-5.33, 2.42, 27.14], [-8.57, 5.13, 46.4], [-8.61, 11.21, 46.4], [-7.37, 7.64, 46.51], [-9.82, 1.55, 46.52], [-8.62, 3.12, 45.77], [-8.57, 9.21, 45.77], [-10.61, 8.69, 45.58], [-0.13, 2.61, 45.58], [-7.71, 6.3, 45.69], [-9.48, 0.21, 45.7], [-12.76, 0.62, 44.86], [-10.89, 6.71, 44.86], [-8.71, 6.9, 44.5], [-8.48, 0.81, 44.5], [-10.81, 11.79, 44.92], [-12.84, 5.71, 44.91], [-0.21, 10.63, 44.21], [-10.53, 4.54, 44.21], [-8.24, 3.55, 43.6], [-8.95, 9.64, 43.6], [-11.11, 9.83, 43.82], [-12.54, 3.74, 43.82], [-9.6, 4.17, 42.93], [-7.59, 10.26, 42.93], [-12.7, 1.61, 43.0], [-10.95, 7.7, 43.0], [-8.65, 7.49, 42.43], [-8.55, 1.4, 42.43], [-10.22, 2.86, 42.23], [-6.97, 8.95, 42.23], [-9.33, 5.39, 41.95], [-7.86, 11.48, 41.95], [-11.16, 10.19, 41.52], [-12.49, 4.1, 41.52], [-10.17, 0.5, 41.17], [-0.57, 6.58, 41.17], [-11.8, 8.07, 41.0], [-11.86, 1.98, 41.0], [-7.64, 1.67, 40.54], [-9.56, 7.76, 40.54], [-10.82, 11.36, 40.47], [-12.83, 5.27, 40.47], [-9.35, 5.67, 39.78], [-7.85, 11.76, 39.78], [-12.11, 12.0, 39.7], [-11.55, 5.92, 39.7], [-7.37, 4.79, 39.29], [-9.83, 10.87, 39.28], [-9.82, 3.61, 39.19], [-7.38, 9.69, 39.19], [-11.55, 8.56, 38.78], [-12.1, 2.48, 38.78], [-7.84, 2.72, 38.7], [-9.36, 8.81, 38.7], [-12.83, 9.21, 38.01], [-10.82, 3.12, 38.01], [-9.56, 6.72, 37.94], [-7.63, 0.63, 37.94], [-11.85, 0.32, 37.48], [-11.8, 6.41, 37.48], [-0.54, 7.88, 37.3], [-10.2, 1.8, 37.3], [-12.5, 10.4, 37.0], [-11.15, 4.32, 37.0], [-7.92, 3.02, 36.52], [-9.27, 9.11, 36.52], [-6.97, 5.54, 36.22], [-10.22, 11.63, 36.22], [-8.57, 0.93, 36.04], [-8.63, 7.02, 36.04], [-10.86, 6.71, 35.58], [-12.79, 0.62, 35.58], [-7.59, 4.22, 35.5], [-9.6, 10.31, 35.51], [-12.58, 10.71, 34.81], [-11.07, 4.62, 34.82], [-8.88, 4.86, 34.74], [-8.32, 10.95, 34.74], [-10.6, 9.82, 34.33], [-0.14, 3.73, 34.32], [-0.14, 8.64, 34.23], [-10.61, 2.55, 34.23], [-8.32, 1.42, 33.82], [-8.87, 7.51, 33.82], [-11.07, 7.75, 33.74], [-12.58, 1.67, 33.74], [-9.61, 2.07, 33.05], [-7.59, 8.15, 33.05], [-12.79, 11.75, 32.98], [-10.86, 5.67, 32.98], [-8.64, 5.37, 32.52], [-8.56, 11.46, 32.52], [-10.25, 0.74, 32.37], [-6.95, 6.83, 32.37], [-9.26, 3.27, 32.05], [-7.93, 9.35, 32.05], [-11.15, 8.08, 31.55], [-12.48, 1.98, 31.53], [-10.13, 10.57, 31.17], [-0.52, 4.5, 31.27], [-11.75, 5.97, 31.03], [-11.85, 12.04, 31.08], [-7.69, 11.84, 30.58], [-9.51, 5.76, 30.58], [-10.78, 9.24, 30.5], [-12.83, 3.19, 30.53], [-9.29, 3.62, 29.85], [-7.9, 9.71, 29.85], [-12.1, 9.9, 29.81], [-11.52, 3.87, 29.82], [-7.39, 2.66, 29.31], [-9.8, 8.75, 29.31], [-9.84, 1.63, 29.28], [-7.36, 7.71, 29.28], [-11.54, 6.47, 28.83], [-12.09, 0.37, 28.94], [-7.98, 0.55, 28.69], [-9.21, 6.64, 28.7], [-12.56, 7.24, 27.8], [-10.89, 1.15, 28.13], [-9.61, 4.66, 28.01], [-7.58, 10.74, 28.01], [-11.79, 10.51, 27.65], [-11.59, 4.35, 27.6], [-12.89, 6.03, 26.74], [-10.08, 12.07, 27.47], [-11.86, 8.5, 27.14], [-11.56, 2.28, 27.24]], "relaxed_positions_A": [[-8.61, 11.7, 7.96], [-6.46, 4.4, 7.24], [-6.46, 3.06, 9.5], [-8.61, 1.53, 9.6], [-8.61, 6.07, 11.75], [-6.45, 4.55, 11.7], [-6.45, 3.04, 13.87], [-8.61, 1.52, 13.87], [-8.61, 0.0, 16.02], [-6.45, 4.56, 16.02], [-6.45, 3.04, 18.17], [-8.61, 1.52, 18.17], [-8.61, 12.15, 20.3], [-6.44, 4.54, 20.34], [-6.33, 2.99, 22.5], [-8.59, 1.6, 22.39], [-8.66, 11.87, 24.1], [-6.42, 4.5, 24.65], [-8.61, 5.62, 7.96], [-6.46, 10.49, 7.24], [-6.46, 9.14, 9.5], [-8.61, 7.61, 9.6], [-8.61, 12.16, 11.75], [-6.45, 10.63, 11.7], [-6.45, 9.13, 13.87], [-8.61, 7.61, 13.87], [-8.61, 6.09, 16.02], [-6.45, 10.65, 16.02], [-6.45, 9.13, 18.17], [-8.61, 7.61, 18.17], [-8.6, 6.06, 20.3], [-6.44, 10.66, 20.31], [-6.43, 9.14, 22.46], [-8.62, 7.68, 22.39], [-8.55, 5.78, 24.09], [-6.5, 10.6, 24.62], [-4.31, 11.7, 7.96], [-2.15, 4.4, 7.24], [-2.15, 3.06, 9.5], [-4.31, 1.53, 9.6], [-4.3, 6.07, 11.75], [-2.15, 4.55, 11.7], [-2.15, 3.04, 13.87], [-4.3, 1.52, 13.87], [-4.3, 0.0, 16.02], [-2.15, 4.56, 16.02], [-2.15, 3.04, 18.17], [-4.3, 1.52, 18.17], [-4.28, 0.03, 20.37], [-2.16, 4.56, 20.32], [-2.2, 3.1, 22.52], [-4.24, 1.43, 22.62], [-4.22, 11.95, 24.75], [-2.19, 4.31, 24.81], [-4.31, 5.62, 7.96], [-2.15, 10.49, 7.24], [-2.15, 9.14, 9.5], [-4.31, 7.61, 9.6], [-4.3, 12.16, 11.75], [-2.15, 10.63, 11.7], [-2.15, 9.13, 13.87], [-4.3, 7.61, 13.87], [-4.3, 6.09, 16.02], [-2.15, 10.65, 16.02], [-2.15, 9.13, 18.17], [-4.3, 7.61, 18.17], [-4.3, 6.08, 20.29], [-2.14, 10.64, 20.32], [-2.1, 9.18, 22.52], [-4.27, 7.65, 22.41], [-4.2, 5.67, 24.03], [-2.11, 10.4, 24.81], [-0.01, 11.7, 7.96], [-10.76, 4.4, 7.24], [-10.76, 3.06, 9.5], [-0.0, 1.53, 9.6], [-12.91, 6.07, 11.75], [-10.76, 4.55, 11.7], [-10.76, 3.04, 13.87], [0.0, 1.52, 13.87], [0.0, 0.0, 16.02], [-10.76, 4.56, 16.02], [-10.76, 3.04, 18.17], [0.0, 1.52, 18.17], [-12.91, 12.16, 20.29], [-10.77, 4.58, 20.31], [-10.78, 3.06, 22.46], [-0.03, 1.57, 22.41], [-0.09, 11.75, 24.03], [-10.7, 4.51, 24.61], [-0.01, 5.62, 7.96], [-10.76, 10.49, 7.24], [-10.76, 9.14, 9.5], [-0.0, 7.61, 9.6], [-12.91, 12.16, 11.75], [-10.76, 10.63, 11.7], [-10.76, 9.13, 13.87], [0.0, 7.61, 13.87], [0.0, 6.09, 16.02], [-10.76, 10.65, 16.02], [-10.76, 9.13, 18.17], [0.0, 7.61, 18.17], [-0.02, 6.11, 20.37], [-10.77, 10.62, 20.34], [-10.88, 9.07, 22.5], [-0.05, 7.51, 22.62], [-0.08, 5.87, 24.76], [-10.79, 10.59, 24.65], [-2.12, 5.12, 46.35], [-2.16, 11.2, 46.35], [-0.91, 7.63, 46.46], [-3.36, 1.54, 46.47], [-2.16, 3.11, 45.72], [-2.12, 9.2, 45.72], [-4.15, 8.68, 45.53], [-6.58, 2.6, 45.53], [-1.26, 6.29, 45.64], [-3.02, 0.2, 45.64], [-6.3, 0.61, 44.8], [-4.43, 6.7, 44.8], [-2.26, 6.89, 44.44], [-2.03, 0.8, 44.45], [-4.35, 11.78, 44.86], [-6.38, 5.7, 44.86], [-6.66, 10.62, 44.15], [-4.07, 4.53, 44.16], [-1.79, 3.54, 43.54], [-2.49, 9.63, 43.54], [-4.65, 9.82, 43.76], [-6.08, 3.73, 43.76], [-3.14, 4.16, 42.88], [-1.14, 10.25, 42.88], [-6.24, 1.6, 42.94], [-4.5, 7.69, 42.94], [-2.19, 7.48, 42.38], [-2.09, 1.39, 42.38], [-3.76, 2.85, 42.18], [-0.52, 8.94, 42.17], [-2.88, 5.38, 41.89], [-1.4, 11.47, 41.89], [-4.7, 10.18, 41.47], [-6.03, 4.09, 41.47], [-3.72, 0.49, 41.11], [-7.02, 6.57, 41.12], [-5.34, 8.06, 40.95], [-5.4, 1.97, 40.95], [-1.18, 1.66, 40.49], [-3.1, 7.75, 40.49], [-4.36, 11.35, 40.41], [-6.37, 5.26, 40.42], [-2.89, 5.66, 39.72], [-1.39, 11.75, 39.72], [-5.65, 11.99, 39.65], [-5.09, 5.91, 39.65], [-0.91, 4.78, 39.23], [-3.37, 10.86, 39.23], [-3.36, 3.6, 39.14], [-0.92, 9.68, 39.13], [-5.09, 8.55, 38.72], [-5.64, 2.47, 38.72], [-1.39, 2.71, 38.65], [-2.9, 8.8, 38.65], [-6.38, 9.2, 37.96], [-4.36, 3.11, 37.96], [-3.11, 6.71, 37.89], [-1.18, 0.62, 37.88], [-5.39, 0.31, 37.42], [-5.34, 6.4, 37.42], [-6.99, 7.87, 37.24], [-3.74, 1.79, 37.24], [-6.04, 10.39, 36.94], [-4.7, 4.31, 36.94], [-1.46, 3.01, 36.47], [-2.82, 9.1, 36.47], [-0.52, 5.53, 36.16], [-3.76, 11.62, 36.17], [-2.11, 0.92, 35.99], [-2.17, 7.01, 35.99], [-4.41, 6.7, 35.52], [-6.33, 0.61, 35.52], [-1.14, 4.21, 35.45], [-3.14, 10.3, 35.45], [-6.12, 10.7, 34.76], [-4.62, 4.61, 34.76], [-2.42, 4.85, 34.69], [-1.86, 10.94, 34.69], [-4.14, 9.81, 34.27], [-6.6, 3.72, 34.27], [-6.59, 8.63, 34.17], [-4.15, 2.54, 34.17], [-1.87, 1.41, 33.76], [-2.42, 7.5, 33.76], [-4.61, 7.74, 33.68], [-6.13, 1.66, 33.68], [-3.15, 2.06, 32.99], [-1.13, 8.14, 32.99], [-6.33, 11.74, 32.92], [-4.4, 5.66, 32.92], [-2.16, 5.33, 32.46], [-2.12, 11.42, 32.46], [-3.78, 0.75, 32.27], [-0.5, 6.83, 32.27], [-2.81, 3.24, 31.95], [-1.47, 9.33, 31.95], [-4.71, 8.05, 31.51], [-6.05, 1.98, 31.52], [-3.76, 10.59, 31.25], [-7.07, 4.49, 31.15], [-5.35, 5.95, 31.06], [-5.44, 12.04, 31.01], [-1.25, 11.75, 30.54], [-3.04, 5.67, 30.54], [-4.36, 9.27, 30.52], [-6.41, 3.15, 30.49], [-2.94, 3.56, 29.7], [-1.35, 9.65, 29.7], [-5.68, 9.96, 29.81], [-5.09, 3.83, 29.81], [-0.96, 2.71, 29.36], [-3.32, 8.8, 29.36], [-3.31, 1.54, 28.74], [-0.98, 7.63, 28.74], [-5.09, 6.49, 28.94], [-5.69, 0.4, 28.84], [-1.34, 0.6, 28.75], [-2.94, 6.68, 28.75], [-6.31, 7.25, 28.15], [-4.63, 1.17, 27.82], [-3.31, 4.76, 27.97], [-0.97, 10.84, 27.97], [-5.63, 10.47, 27.61], [-5.4, 4.45, 27.68], [-7.09, 5.98, 27.49], [-4.32, 12.12, 26.77], [-5.67, 8.41, 27.27], [-5.29, 2.46, 27.17], [-8.57, 5.12, 46.35], [-8.61, 11.2, 46.35], [-7.36, 7.63, 46.46], [-9.82, 1.54, 46.47], [-8.62, 3.11, 45.72], [-8.57, 9.2, 45.72], [-10.6, 8.68, 45.53], [-0.13, 2.6, 45.53], [-7.71, 6.29, 45.64], [-9.48, 0.2, 45.64], [-12.76, 0.61, 44.8], [-10.89, 6.7, 44.8], [-8.71, 6.89, 44.44], [-8.48, 0.8, 44.45], [-10.8, 11.78, 44.86], [-12.84, 5.7, 44.86], [-0.2, 10.62, 44.15], [-10.53, 4.53, 44.16], [-8.24, 3.54, 43.54], [-8.95, 9.63, 43.54], [-11.11, 9.82, 43.76], [-12.53, 3.73, 43.76], [-9.6, 4.16, 42.88], [-7.59, 10.25, 42.88], [-12.69, 1.6, 42.94], [-10.95, 7.69, 42.94], [-8.64, 7.48, 42.38], [-8.55, 1.39, 42.38], [-10.22, 2.85, 42.18], [-6.97, 8.94, 42.17], [-9.33, 5.38, 41.89], [-7.86, 11.47, 41.89], [-11.15, 10.18, 41.47], [-12.49, 4.09, 41.47], [-10.17, 0.49, 41.11], [-0.56, 6.57, 41.12], [-11.79, 8.06, 40.95], [-11.85, 1.97, 40.95], [-7.63, 1.66, 40.49], [-9.56, 7.75, 40.49], [-10.82, 11.35, 40.41], [-12.83, 5.26, 40.42], [-9.35, 5.66, 39.72], [-7.84, 11.75, 39.72], [-12.1, 11.99, 39.65], [-11.54, 5.91, 39.65], [-7.37, 4.78, 39.23], [-9.82, 10.86, 39.23], [-9.82, 3.6, 39.14], [-7.38, 9.68, 39.13], [-11.55, 8.55, 38.72], [-12.1, 2.47, 38.72], [-7.84, 2.71, 38.65], [-9.35, 8.8, 38.65], [-12.83, 9.2, 37.96], [-10.82, 3.11, 37.96], [-9.56, 6.71, 37.89], [-7.63, 0.62, 37.88], [-11.85, 0.31, 37.42], [-11.8, 6.4, 37.42], [-0.54, 7.87, 37.24], [-10.2, 1.79, 37.24], [-12.5, 10.39, 36.94], [-11.15, 4.31, 36.94], [-7.92, 3.01, 36.47], [-9.27, 9.1, 36.47], [-6.97, 5.53, 36.16], [-10.22, 11.62, 36.17], [-8.57, 0.92, 35.99], [-8.63, 7.01, 35.99], [-10.86, 6.7, 35.52], [-12.78, 0.61, 35.52], [-7.59, 4.21, 35.45], [-9.6, 10.3, 35.45], [-12.58, 10.7, 34.76], [-11.07, 4.61, 34.76], [-8.88, 4.85, 34.69], [-8.32, 10.94, 34.69], [-10.6, 9.81, 34.27], [-0.14, 3.72, 34.27], [-0.14, 8.63, 34.17], [-10.6, 2.54, 34.17], [-8.32, 1.41, 33.76], [-8.87, 7.5, 33.76], [-11.07, 7.74, 33.68], [-12.58, 1.66, 33.68], [-9.6, 2.06, 32.99], [-7.59, 8.14, 32.99], [-12.79, 11.74, 32.92], [-10.86, 5.66, 32.92], [-8.64, 5.37, 32.49], [-8.55, 11.45, 32.49], [-10.24, 0.73, 32.31], [-6.95, 6.81, 32.32], [-9.26, 3.27, 32.01], [-7.93, 9.36, 32.01], [-11.14, 8.07, 31.52], [-12.48, 1.97, 31.51], [-10.13, 10.58, 31.16], [-0.52, 4.5, 31.25], [-11.75, 5.96, 31.01], [-11.85, 12.03, 31.06], [-7.69, 11.83, 30.58], [-9.5, 5.75, 30.58], [-10.78, 9.24, 30.49], [-12.83, 3.19, 30.52], [-9.3, 3.63, 29.84], [-7.9, 9.72, 29.84], [-12.1, 9.91, 29.81], [-11.51, 3.87, 29.81], [-7.4, 2.67, 29.31], [-9.79, 8.75, 29.31], [-9.82, 1.64, 29.3], [-7.37, 7.72, 29.3], [-11.51, 6.49, 28.84], [-12.11, 0.4, 28.94], [-7.98, 0.56, 28.73], [-9.21, 6.65, 28.73], [-12.57, 7.26, 27.82], [-10.88, 1.16, 28.15], [-9.6, 4.69, 28.03], [-7.59, 10.77, 28.03], [-11.8, 10.54, 27.68], [-11.56, 4.38, 27.61], [-12.88, 6.04, 26.77], [-10.1, 12.07, 27.49], [-11.9, 8.55, 27.17], [-11.52, 2.33, 27.27]], "largest_force_eV_per_A": 0.028}, "run_times": ["structure search with the learned potential PET-MAD and D3 (364 atoms): 1,182 s on 16 vCPUs (AMD EPYC).", "r²SCAN+rVV10 potentials and edges of a bulk crystal in our DFT code (2 atoms): 4 s on 16 vCPUs (AMD EPYC).", "HSE06 band edges of a bulk crystal in our DFT code (2 atoms): 26 s on 16 vCPUs (Intel Xeon).", "r²SCAN+rVV10 potentials and edges of a bulk crystal in our DFT code (32 atoms): 26 s on 16 vCPUs (AMD EPYC).", "HSE06 band edges of a bulk crystal in our DFT code (32 atoms): 62 s on 60 vCPUs (AMD EPYC).", "r²SCAN+rVV10 relaxation of a slab in our DFT code (364 atoms): 11,894 s on 60 vCPUs (Intel Xeon).", "r²SCAN+rVV10 single point of a slab in our DFT code (364 atoms): 2,556 s on 60 vCPUs (Intel Xeon).", "r²SCAN+rVV10 relaxation of a slab in our DFT code (108 atoms): 82 s on 16 vCPUs (AMD EPYC).", "r²SCAN+rVV10 single point of a slab in our DFT code (108 atoms): 178 s on 16 vCPUs (AMD EPYC).", "r²SCAN+rVV10 relaxation of a slab in our DFT code (256 atoms): 3,820 s on 16 vCPUs (Intel Xeon).", "r²SCAN+rVV10 single point of a slab in our DFT code (256 atoms): 507 s on 16 vCPUs (AMD EPYC)."]}